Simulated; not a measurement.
{"formula": "La4Mg3Al", "space_group": "P4/mmm", "property": "magnetic ground state among collinear orders", "method": {"name": "r²SCAN", "program": "dft", "known_error": "On metals with no moment on V to Ni or in an f shell in our tests, it told rightly whether a magnet has a net moment or is an antiferromagnet in 4 of 7, gave moments to 7 of 18 that have no magnetic order, and made weak magnets' moments several times too large. Its competing phases and elements may have used any of our builds. Put on one zero, their energies agreed within 0.13 meV per atom in nine of ten, but about one magnetic run in fifty ended in another state."}, "notes": ["The moments are spins alone, and a site's is that within a sphere whose radius is about 0.4 of its atom's shortest bond.", "A label such as La1 counts that element's sites, in the structure's order."], "caution": "Some of these results are doubtful; see the notes after them.", "structure": {"cell": {"a": 3.902, "c": 16.033}, "sites": [["La", "2g", 0, 0, 0.1295], ["La", "2g", 0, 0, 0.387], ["Mg", "1c", 0.5, 0.5, 0], ["Mg", "2h", 0.5, 0.5, 0.2552], ["Al", "1d", 0.5, 0.5, 0.5]], "relaxed_in": "r²SCAN", "starting_structure": "a guess, made by putting other elements into a known structure and scaling its cell"}, "values": {"magnetic_order": "antiferromagnetic", "kind_of_order_is_decided_in_this_method": true, "net_moment_μB_per_formula_unit": 0.0, "site_moments_μB": {"La1": [0.13, -0.13], "La2": [0.02, -0.02], "Mg2": [0.02, -0.02]}, "list_of_orders": [{"order": "spins opposed in all of the La1–La1 pairs at 4.15 Å and all at 11.88 Å", "energy_meV_per_magnetic_atom": -4.1}, {"order": "the ground state's order (spins opposed in all of the La1–La1 pairs at 4.15 Å and none at 11.88 Å)", "energy_meV_per_magnetic_atom": -4.0}, {"order": "parallel spins", "energy_meV_per_magnetic_atom": 0}, {"order": "spins opposed in none of the La1–La1 pairs at 4.15 Å and all at 11.88 Å", "energy_meV_per_magnetic_atom": 1.3}]}, "ground_state": {"method": "r²SCAN", "program": "dft", "energy_above_hull_meV_per_atom": null}, "notes_on_the_results": {"notes": ["By their coarse meshes of k-points, the list's energies can be several meV off.", "Spins are parallel out to 3.90 Å, and opposed in all of the La1–La1 pairs at 4.15 Å and in none at 5.52 Å. Each spin is spread over several atoms or lies between them. The spin density's absolute value adds up to 0.76 μB per formula unit, and the moments within atomic spheres, without their signs, to 0.35. The state that counts as parallel spins has a net moment of 0.58 μB per formula unit. DFT often gives a metal weak moments that the real one lacks, so this one's may not be real.", "This is the lowest state found from ten collinear starts. The list's distances and energies, per magnetic atom, are from rougher runs with fewer k-points, on the structure relaxed from parallel spins. With the full k-points, and relaxed only where that promised a gain, this state lies 5.0 meV per magnetic atom below parallel spins. Relaxing this order promised next to no gain, so its structure is the one to which the parallel start relaxed. The list leaves out the starts that lost their opposed spins, or that were compared only on other k-points. With the full k-points, the start that is lowest in the list ends 0.1 meV per magnetic atom above this order, before either is relaxed. The atoms that count as magnetic here are half of the La.", "Another opposed order of its spins, which wasn't relaxed, may lie as low, and would have somewhat different moments and bands."]}}